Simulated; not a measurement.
{"property": "nucleation of a metal on a surface: a small cluster, flat against heaped", "metal": "Mn", "atoms": 5, "substrate": "W(110)", "series": ["Mn clusters on W(110), by the number of atoms", "Clusters of 5 atoms on W(110), by the metal", "Clusters of 5 Mn atoms, by the substrate"], "slab": "The slab was cut from the bulk crystal, and its lowest 48 atoms are held. Its cell has 96 atoms.", "method": "Plane-wave PAW DFT, with a dipole correction, a 3×3 k-mesh and 0.15 eV of Gaussian smearing, from which the energies are extrapolated to none. r²SCAN+rVV10 (cutoff 510 eV) chose the structures. RPBE (420 eV) and PBEsol (420 eV) relaxed those again wherever they give a value, with no wider search. Each of these has its own lattice constant. In the DFT code each final energy had a search for lower electronic states with collinear spins, which doesn't try every magnetic order. There is no spin–orbit, zero-point or thermal term, and no vibrations were calculated. The free atom is in each method's lowest state, which needn't be the real atom's.", "search": "The learned potentials PET-MAD-S v1.6.0 and PET-OMat-S v1.0.0 (with D3) relaxed 200 random, grown and altered starts, and any that split or came within 4.3 Å of its periodic image was dropped. r²SCAN+rVV10 at 450 eV on a 2×2 k-mesh shifted off Γ began to relax 19 of their low structures, and went on with 8, of which 4 had the full settings. A potential also chose some of the relaxations' steps, but every structure here ends on DFT's own forces (at most 0.06 eV/Å, or 0.08 in the other relaxed methods).", "definitions": "A cluster is heaped if an atom sits on top of others, or stands over 1.2 Å above one and clearly further from the slab, so an upright one counts. Any other is called flat, and can be tilted, puckered or even three-dimensional. Either may be a saddle. One under which a bond of the slab has parted counts apart, as reacted. Reactions, alloying and defects weren't searched for. But for their difference, the energies are of the lower of flat and heaped, and a positive binding is a gain.", "known_errors": "This method missed our own marks against measurements. In r²SCAN+rVV10, dimers' binding on metals had a median error of 47% (0.09 eV; always guessing the measured median gives 34%), too strong in 6 of 14, with the right sign in 10 of 11 changes over 0.1 eV. Lone atoms' binding, nearly all on metals, had a median error of 26% (0.53 eV; always guessing the measured median gives 15%), too strong in 21 of 26, with the right sign in 48 of 62 changes over 0.1 eV. Whether the flat cluster of six is the lower gave the observed wetting in 50 of 59 pairs, and wrongly said 'wets' in 9 and 'does not wet' in 0, while guessing that metals alone are wetted gets 50. No nitride, silica or passivated face was among these. A search of twice the effort from another seed, on 25 random pairs of this sort, ended over 0.1 eV lower for 8 of 129 structures and as much higher for 1 (by at most 1.2 eV, or 11% of that one's binding against free atoms). It found 6 forms that the first hadn't, and missed 3. With a denser mesh (and a metal one layer thicker) or a wider sheet, the binding per atom of 12 clusters of four against free atoms moved by at most 0.09 eV (2%). Heaped less flat moved by at most 0.11 eV (10% of its mean size), but for one case whose new search missed the lowest heap, by 2.0 eV.", "energies_eV": {"heaped less flat, for the whole cluster (positive if flat is lower)": {"r²SCAN+rVV10": 1.48, "RPBE": 1.19, "PBEsol": 1.17}, "binding per atom, against lone adatoms": {"r²SCAN+rVV10": 0.23, "RPBE": 0.23, "PBEsol": 0.34}, "binding of the last atom, against a lone adatom": {"r²SCAN+rVV10": 0.37, "RPBE": 0.41, "PBEsol": 0.64}, "binding per atom, against free atoms": {"r²SCAN+rVV10": 3.74, "RPBE": 3.28, "PBEsol": 4.25}, "binding against two clusters, of 3 and 2 atoms": {"r²SCAN+rVV10": 0.53, "RPBE": 0.49, "PBEsol": 0.64}}, "agreement_on_the_sign": {"heaped less flat, for the whole cluster (positive if flat is lower)": "all 3 methods agree", "binding per atom, against lone adatoms": "all 3 methods agree"}, "structures_in_r²SCAN+rVV10": {"surface_cell_ang": [[10.95, -7.74], [7.3, 10.33]], "flat": {"shape": "planar", "raised_atoms": 0, "distances_between_neighbours_ang": [2.74, 2.75, 2.77, 2.79, 2.8, 3.02, 3.04], "each_atom's_nearest_in_the_slab_ang": ["W 2.55, W 2.67", "W 2.58, W 2.69", "W 2.63, W 2.64, W 2.94", "W 2.57, W 2.66", "W 2.58, W 2.70"], "heights_over_the_clean_slab's_highest_atom_but_H_ang": [2.08, 2.11, 2.11, 2.09, 2.14], "largest_move_of_a_slab_atom_but_H_ang": 0.08, "bader_charge_e": 1.02, "atoms'_Hirshfeld_moments_muB": [4.1, 4.0, -4.2, -4.3, -4.2], "moment_of_the_cell_muB": -4.1, "work_function_eV": 4.29, "binding_within_the_cluster_lifted_off_and_frozen_eV": 4.45, "binding_of_that_frozen_cluster_to_the_slab_eV": 14.25, "distance_to_its_periodic_image_ang": 8.3, "atoms_from_its_middle_ang": ["Mn -1.57 -1.52 -0.02", "Mn 0.11 0.98 0.01", "Mn -2.63 1.07 0.01", "Mn 2.88 1.01 -0.02", "Mn 1.22 -1.54 0.03"], "nearest_slab_atoms_ang": ["W -0.71 -0.29 -2.09", "W 2.04 -0.28 -2.07", "W -3.47 -0.33 -2.06", "W -1.58 2.34 -2.06", "W 3.89 2.32 -2.10", "W -2.55 -2.90 -2.09", "W 1.16 2.35 -2.06", "W 0.18 -2.91 -2.05", "W -4.34 2.28 -2.05", "W 2.93 -2.88 -2.07", "W 4.78 -0.27 -2.07"]}, "heaped": {"shape": "three-dimensional", "raised_atoms": 1, "distances_between_neighbours_ang": [2.57, 2.57, 2.82, 2.82, 2.82, 2.82, 2.83, 2.84], "each_atom's_nearest_in_the_slab_ang": ["W 2.56, W 2.66", "W 2.64, W 2.64", "W 2.64, W 2.64", "W 3.88", "W 2.56, W 2.66"], "heights_over_the_clean_slab's_highest_atom_but_H_ang": [2.04, 2.14, 2.14, 3.92, 2.04], "largest_move_of_a_slab_atom_but_H_ang": 0.09, "bader_charge_e": 0.82, "atoms'_Hirshfeld_moments_muB": [3.9, 4.2, 4.2, -4.4, 3.9], "moment_of_the_cell_muB": 10.6, "work_function_eV": 4.18, "binding_within_the_cluster_lifted_off_and_frozen_eV": 5.35, "binding_of_that_frozen_cluster_to_the_slab_eV": 11.86, "distance_to_its_periodic_image_ang": 9.0, "atoms_from_its_middle_ang": ["Mn 1.01 1.43 -0.42", "Mn 1.80 -1.27 -0.32", "Mn -1.80 1.27 -0.32", "Mn 0.00 0.00 1.47", "Mn -1.01 -1.43 -0.42"], "nearest_slab_atoms_ang": ["W -1.88 -2.65 -2.49", "W 1.87 2.65 -2.49", "W 0.86 -2.62 -2.38", "W -2.75 -0.06 -2.38", "W 2.75 0.06 -2.38", "W -0.86 2.62 -2.38", "W 0.00 0.00 -2.41", "W 3.61 -2.55 -2.40", "W -3.61 2.56 -2.40"]}}, "lone_adatom": {"binding_against_the_free_atom_eV": {"r²SCAN+rVV10": 3.51, "RPBE": 3.05, "PBEsol": 3.91}, "in_r²SCAN+rVV10": {"each_atom's_nearest_in_the_slab_ang": ["W 2.60, W 2.60, W 2.99"], "heights_over_the_clean_slab's_highest_atom_but_H_ang": [2.05], "largest_move_of_a_slab_atom_but_H_ang": 0.05, "bader_charge_e": 0.31, "atoms'_Hirshfeld_moments_muB": [4.3], "moment_of_the_cell_muB": 3.8, "work_function_eV": 4.63}}, "free_atom's_unpaired_electrons": {"r²SCAN+rVV10": 5.0, "RPBE": 5.0, "PBEsol": 5.0}, "clean_slab_in_r²SCAN+rVV10": {"work_function_eV": 4.98}, "other_runs": "Those of the lone adatom, the clean slab and the other references are in this pair's record of two atoms, and each smaller cluster's in its own.", "run_times": ["search for a cluster's structures on the learned potential PET-MAD-S v1.6.0 (101 atoms): 599 s on 8 vCPUs (AMD EPYC).", "search for a cluster's structures on the learned potential PET-OMat-S v1.0.0 (101 atoms): 320 s on 8 vCPUs (Intel Xeon).", "r²SCAN+rVV10 points of a first look at a cluster (first steps chosen on PET-MAD-S v1.6.0, corrected to them), in the DFT code, 12 runs (101 atoms): 377 to 1,326 s each on 16 vCPUs (AMD EPYC, AMD EPYC 9755, Intel Xeon, Intel Xeon Platinum 8488C).", "r²SCAN+rVV10 points of a first look at a cluster (first steps chosen on PET-OMat-S v1.0.0, corrected to them), in the DFT code, 7 runs (101 atoms): 361 to 823 s each on 16 vCPUs (AMD EPYC, Intel Xeon, Intel Xeon 6975P-C).", "r²SCAN+rVV10 points that relax a cluster (first steps chosen on PET-OMat-S v1.0.0, corrected to them), in the DFT code, 4 runs (101 atoms): 537 to 1,581 s each on 16 vCPUs (AMD EPYC, AMD EPYC 9755, Intel Xeon).", "r²SCAN+rVV10 points that relax a cluster (first steps chosen on PET-MAD-S v1.6.0, corrected to them), in the DFT code, 4 runs (101 atoms): 864 to 1,530 s each on 16 vCPUs (AMD EPYC, Intel Xeon, Intel Xeon 6975P-C).", "r²SCAN+rVV10 points that relax a cluster, with the search for lower states (first steps chosen on PET-OMat-S v1.0.0, corrected to them), in the DFT code, 3 runs (101 atoms): 2,546 to 3,342 s each on 32 vCPUs (AMD EPYC 9755, Intel Xeon).", "r²SCAN+rVV10 points that relax a cluster, with the search for lower states (first steps chosen on PET-MAD-S v1.6.0, corrected to them), in the DFT code (101 atoms): 4,302 s on 32 vCPUs (AMD EPYC 9755).", "RPBE points that relax a cluster, with the search for lower states (first steps chosen on PET-OMat-S v1.0.0, corrected to them), in the DFT code, 2 runs (101 atoms): 2,140 to 2,314 s each on 32 vCPUs (AMD EPYC 9755).", "PBEsol points that relax a cluster, with the search for lower states (first steps chosen on PET-OMat-S v1.0.0, corrected to them), in the DFT code, 2 runs (101 atoms): 1,807 to 3,050 s each on 32 vCPUs (AMD EPYC 9755, Intel Xeon).", "r²SCAN+rVV10 single points of a cluster lifted off its slab, with the search for lower states, in the DFT code, 2 runs (5 atoms): 660 to 844 s each on 8 vCPUs (AMD EPYC 9755)."]}